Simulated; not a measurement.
{"material": "Fm-3m Ag(111) on Cmcm Ca₃VN₃(010)", "family": "metals on semiconductors and insulators", "design": {"substrate": "Ca3VN3", "film": "Ag", "fit": 1}, "method": "One abrupt interface between two stoichiometric slabs in vacuum, at 0 K, with the film strained to the substrate. Indices are on the axes of each space group's standard setting. Each crystal was relaxed beforehand in r²SCAN+rVV10 in VASP. The learned potential PET-MAD ranked its faces and endings, and with D3 chose the arrangement, and but for magnetic metals and some other magnets set the film's thinning and inner displacements and each slab's far face, which DFT holds as they are. r²SCAN+rVV10 in our DFT code (PAW, 480 eV, dipole correction) relaxed up to 6 Å on each side of the interface, and the same atoms of each slab alone, for up to three pairs of endings. The values are those of the pair with the highest work of separation less the cost of its two cuts, which is the potential's less what the bare slabs gain in DFT. Band edges are those of the unstrained bulk crystals in HSE06, plus any spin–orbit shift from r²SCAN in VASP, lined up by the atoms' potentials in each slab's middle, and followed to the interface along any field there.", "check_against_measurements": {"summary": "The barriers were compared with published measurements on 249 pairs, whatever face was measured and with a pair's two barriers related by its measured gap, and were 0.45 eV off for electrons and 0.53 for holes (root mean square), with the largest misses on wide gaps. Their differences between two substrates under one metal beat predicting none, though for electrons only narrowly without the gaps of over 5 eV, but those between two metals on one substrate didn't: they were 0.44 eV off against 0.38, though 70% of those measured at 0.2 eV or more had the right sign. The works were compared with those of 62 pairs, mostly from liquid drops on ceramics or glass and then raised by 28% (the median by which the solid metals' calculated surface energies exceed their liquids' measured surface tensions), and were 0.76 J/m² too high on average, most of all on nitrides, SiC and diamond, and their differences were worse than predicting none (1.04 against 0.54 J/m²). The dipole is unchecked. Where two metals' barriers were calculated to differ by 0.65 eV or more, the measured difference was typically a third of that, so a ranking of metals is the calculation's, and may not hold in real contacts. The 25 electron barriers that were calculated at 0.6 eV or less, with 1.5 eV or more for holes, were 0.5 eV too low on average. About a fifth of the library was added after this comparison: most of its magnets, ordered alloys and semimetals, every crystal of over 24 atoms, and those with Pr, Nd or a noble gas. Eleven electron barriers with those metals, seven of them Cr's, were then 0.77 eV off, or 0.43 without Cr on BN, which was 2.2 eV too low. Three more were stopped unfinished.", "properties": {"electron barrier": {"bar": "missed, with an error in a change of substrate of 0.63 eV, against a bar of 0.40 and 1.31 for predicting no change", "least_change_taken_as_resolved": "0.65 eV"}, "hole barrier": {"bar": "missed, with an error in a change of substrate of 0.80 eV, against a bar of 0.40 and 1.71 for predicting no change", "least_change_taken_as_resolved": "0.8 eV"}}, "failed": {"a barrier's change between two metals on one substrate": "an error of 0.44 eV, against a bar of 0.40 and 0.38 for predicting no change", "work of separation": "an error in a change of 1.04 J/m², against a bar of 0.45 and 0.54 for predicting no change"}}, "warnings": ["Nothing tests how far the two crystals would react in time, or whether this interface could be grown. Other faces, endings or oxygen contents can give very different values."], "caution": "Some of these results are doubtful; see the notes after them.", "substrate": {"formula": "Ca3VN3", "space_group": "Cmcm", "lattice_lengths_A": [8.495, 10.317, 5.046], "face": "(010)", "cells_in_the_ending": 1, "outer_planes_before_relaxing": "Ca₃N₃, V at 0.9 Å, V at 2.0 Å, Ca₃N₃ at 2.8 Å", "on_the_relaxed_bare_face": "each element's outermost atom lies at a depth of 0.0 Å for Ca, 0.3 Å for N and 1.0 Å for V", "hse06_gap_eV": 1.91, "r2scan_rvv10_gap_without_spin_orbit_coupling_eV": 1.05, "spin_orbit_coupling_included": false, "bare_ionisation_energy_eV": 2.95, "bare_electron_affinity_eV": 1.04}, "film": {"formula": "Ag", "space_group": "Fm-3m", "lattice_lengths_A": [4.083, 4.083, 4.083], "face": "(111)", "cells_in_the_ending": 1, "outer_planes_before_relaxing": "Ag, Ag at 2.4 Å", "note": "The lattice lengths are the unstrained crystal's, and the bare levels the strained film's.", "bare_work_function_eV": 4.58}, "fit": "6 cells of Ag(111) on 1 of Ca₃VN₃(010), with [1-21] along [001], in 42.9 Å² and 100 atoms; the film is strained by +0.9% and −1.9% in the plane and +0.5% along its normal", "values": {"electron_barrier_eV": 1.32, "hole_barrier_eV": 0.59, "work_of_separation_J_per_m2": 1.05, "shortest_distance_across_A": 2.44, "interface_dipole_eV": 2.22}, "standard_errors": {}, "definitions": {"electron_barrier_eV": "The substrate's conduction edge less the Fermi level.", "hole_barrier_eV": "The Fermi level less the substrate's valence edge.", "work_of_separation_J_per_m2": "The energy to part the interface into two relaxed slabs, with the film still strained.", "shortest_distance_across_A": "The shortest distance between an atom of the substrate and one of the film.", "interface_dipole_eV": "How far joining raises the film's levels against the substrate's, from where a common vacuum level puts them."}, "search": ["the learned potential PET-MAD, with D3's dispersion, relaxed 32 placings, and has a work of separation of 1.20 J/m² for this one", "Ca₃VN₃ ends, before relaxing and in one cell of its face, in Ca₃N₃, V at 0.9 Å, V at 2.0 Å, Ca₃N₃ at 2.8 Å"], "other_endings": [], "bonding": "shortest distance across 2.44 Å (Ag–N, the film's atom first); contacts within 1.17 times their covalent radii and 0.7 Å of both atoms' shortest: Ag–N 4.7 per nm² at 2.44–2.45 Å, Ag–Ca 11.7 per nm² at 2.85–3.36 Å", "structure": {"cell_A": [[5.046, 0.0, 0.0], [0.0, 8.495, 0.0], [0.0, 0.0, 50.4]], "symbols": "Ca Ca Ca N N N V V N N N Ca Ca Ca Ca Ca Ca N N N V V N N N Ca Ca Ca Ca Ca Ca N N N V V N N N Ca Ca Ca Ca Ca Ca N N N V V N N N Ca Ca Ca Ca Ca Ca N N N V V N N N Ca Ca Ca Ag Ag Ag Ag Ag Ag Ag Ag Ag Ag Ag Ag Ag Ag Ag Ag Ag Ag Ag Ag Ag Ag Ag Ag Ag Ag Ag Ag Ag Ag", "substrate_atoms": 70, "positions_from_the_learned_potential_A": [[1.26, 4.25, 7.33], [3.78, 1.92, 7.61], [3.79, 6.57, 7.61], [1.25, 6.8, 7.7], [1.26, 1.68, 7.7], [3.78, 4.24, 7.68], [1.27, 8.49, 8.35], [3.79, 4.24, 9.47], [1.26, 8.49, 10.15], [3.78, 5.91, 10.17], [3.78, 2.59, 10.18], [1.26, 2.42, 10.24], [1.26, 6.07, 10.24], [3.79, 8.49, 10.34], [1.26, 0.0, 12.55], [3.78, 6.06, 12.62], [3.78, 2.43, 12.62], [1.26, 2.6, 12.71], [1.26, 5.89, 12.71], [3.78, 0.0, 12.74], [1.26, 4.25, 13.46], [3.78, 0.0, 14.55], [1.26, 4.25, 15.28], [3.78, 1.64, 15.3], [3.78, 6.85, 15.3], [1.26, 6.68, 15.39], [1.26, 1.82, 15.39], [3.78, 4.25, 15.47], [1.26, 4.25, 17.71], [3.78, 1.82, 17.78], [3.78, 6.68, 17.78], [1.26, 6.85, 17.87], [1.26, 1.64, 17.87], [3.78, 4.25, 17.9], [1.26, 0.0, 18.62], [3.78, 4.25, 19.71], [1.26, 0.0, 20.43], [3.78, 5.89, 20.46], [3.78, 2.6, 20.46], [1.26, 2.43, 20.55], [1.26, 6.06, 20.55], [3.78, 0.0, 20.63], [1.26, 0.0, 22.86], [3.78, 6.06, 22.94], [3.78, 2.43, 22.94], [1.26, 2.6, 23.03], [1.26, 5.89, 23.03], [3.78, 0.0, 23.06], [1.26, 4.25, 23.78], [3.78, 0.0, 24.87], [1.26, 4.25, 25.59], [3.78, 1.64, 25.62], [3.78, 6.85, 25.62], [1.26, 6.68, 25.71], [1.26, 1.82, 25.71], [3.78, 4.25, 25.79], [1.26, 4.25, 28.02], [3.79, 1.84, 28.11], [3.79, 6.67, 28.1], [1.26, 6.83, 28.1], [1.26, 1.68, 28.11], [3.78, 4.25, 28.2], [1.27, 0.0, 28.8], [3.79, 4.25, 30.01], [1.26, 0.0, 30.55], [3.78, 5.94, 30.64], [3.78, 2.57, 30.65], [1.27, 2.32, 30.82], [1.26, 6.19, 30.82], [3.78, 0.01, 31.07], [0.32, 2.86, 43.07], [3.71, 2.86, 40.7], [4.58, 4.28, 38.34], [0.36, 2.88, 35.93], [3.79, 2.81, 33.15], [0.32, 5.69, 43.07], [3.71, 5.69, 40.7], [4.58, 7.11, 38.34], [0.36, 5.67, 35.94], [3.79, 5.73, 33.18], [2.84, 4.28, 43.07], [1.19, 4.28, 40.7], [2.05, 5.69, 38.34], [2.94, 4.27, 35.77], [1.24, 4.27, 33.52], [0.32, 0.03, 43.07], [3.71, 0.03, 40.7], [4.58, 1.44, 38.34], [0.45, 0.03, 36.09], [3.82, 0.03, 33.89], [2.84, 7.11, 43.07], [1.19, 7.11, 40.7], [2.05, 0.03, 38.34], [2.93, 7.05, 36.03], [1.29, 7.12, 33.72], [2.84, 1.44, 43.07], [1.19, 1.44, 40.7], [2.05, 2.86, 38.34], [2.93, 1.51, 36.03], [1.29, 1.42, 33.72]], "relaxed_positions_A": [[1.26, 4.25, 7.33], [3.78, 1.92, 7.61], [3.79, 6.57, 7.61], [1.25, 6.8, 7.7], [1.26, 1.68, 7.7], [3.78, 4.24, 7.68], [1.27, 8.49, 8.35], [3.79, 4.24, 9.47], [1.26, 8.49, 10.15], [3.78, 5.91, 10.17], [3.78, 2.59, 10.18], [1.26, 2.42, 10.24], [1.26, 6.07, 10.24], [3.79, 8.49, 10.34], [1.26, 0.0, 12.55], [3.78, 6.06, 12.62], [3.78, 2.43, 12.62], [1.26, 2.6, 12.71], [1.26, 5.89, 12.71], [3.78, 0.0, 12.74], [1.26, 4.25, 13.46], [3.78, 0.0, 14.55], [1.26, 4.25, 15.28], [3.78, 1.64, 15.3], [3.78, 6.85, 15.3], [1.26, 6.68, 15.39], [1.26, 1.82, 15.39], [3.78, 4.25, 15.47], [1.26, 4.25, 17.71], [3.78, 1.82, 17.78], [3.78, 6.68, 17.78], [1.26, 6.85, 17.87], [1.26, 1.64, 17.87], [3.78, 4.25, 17.9], [1.26, 0.0, 18.62], [3.78, 4.25, 19.71], [1.26, 0.0, 20.43], [3.78, 5.89, 20.46], [3.78, 2.6, 20.46], [1.26, 2.43, 20.55], [1.26, 6.06, 20.55], [3.78, 0.0, 20.63], [1.26, 0.0, 22.86], [3.78, 6.06, 22.94], [3.78, 2.43, 22.94], [1.26, 2.6, 23.03], [1.26, 5.89, 23.03], [3.78, 0.0, 23.06], [1.26, 4.25, 23.78], [3.78, 0.0, 24.87], [1.26, 4.25, 25.59], [3.78, 1.64, 25.62], [3.78, 6.85, 25.62], [1.26, 6.68, 25.71], [1.26, 1.82, 25.71], [3.78, 4.25, 25.79], [1.26, 4.25, 28.02], [3.78, 1.82, 28.1], [3.78, 6.68, 28.1], [1.26, 6.82, 28.14], [1.26, 1.68, 28.14], [3.78, 4.25, 28.25], [1.26, 0.0, 28.83], [3.78, 4.25, 30.04], [1.26, 0.0, 30.58], [3.78, 5.93, 30.72], [3.78, 2.57, 30.72], [1.26, 2.33, 30.81], [1.26, 6.17, 30.81], [3.78, 0.0, 31.06], [0.33, 2.86, 43.07], [3.72, 2.85, 40.7], [4.59, 4.27, 38.34], [0.39, 2.87, 35.94], [3.78, 2.81, 33.15], [0.33, 5.69, 43.07], [3.72, 5.69, 40.7], [4.59, 7.1, 38.34], [0.39, 5.67, 35.94], [3.78, 5.73, 33.16], [2.86, 4.27, 43.07], [1.2, 4.27, 40.7], [2.07, 5.69, 38.34], [2.97, 4.27, 35.76], [1.22, 4.27, 33.55], [0.33, 0.02, 43.07], [3.72, 0.02, 40.7], [4.59, 1.44, 38.34], [0.47, 0.02, 36.08], [3.82, 0.02, 33.9], [2.86, 7.1, 43.07], [1.2, 7.1, 40.7], [2.07, 0.02, 38.34], [2.95, 7.04, 36.03], [1.28, 7.11, 33.72], [2.86, 1.44, 43.07], [1.2, 1.44, 40.7], [2.07, 2.86, 38.34], [2.95, 1.5, 36.03], [1.28, 1.43, 33.73]], "largest_force_eV_per_A": 0.014}, "notes_on_the_results": {"known_limit": "Against measurements of liquid metals on crystals with a gap, this method's works of separation did worse than predicting no change. They are those of ideal, clean faces, and can be many times the measured ones, above all on diamond, SiC and nitrides. "}, "run_times": ["structure search with the learned potential PET-MAD and D3 (100 atoms): 114 s on 16 vCPUs (Intel Xeon).", "r²SCAN+rVV10 potentials and edges of a bulk crystal in our DFT code (14 atoms): 5 s on 16 vCPUs (AMD EPYC).", "HSE06 band edges of a bulk crystal in our DFT code (14 atoms): 10 s on 16 vCPUs (AMD EPYC).", "r²SCAN+rVV10 relaxation of a slab in our DFT code, 3 runs (30 to 100 atoms): 47 to 487 s each on 16 vCPUs (AMD EPYC).", "r²SCAN+rVV10 single point of a slab in our DFT code, 3 runs (30 to 100 atoms): 52 to 1,147 s each on 16 vCPUs (AMD EPYC, Intel Xeon)."]}